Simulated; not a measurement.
{"title": "F dissolved in Ti₂AlN, between its sites and at its vacancies", "series": ["F in conducting nitrides, at vacancies", "F in conducting nitrides, between the sites", "Light impurities in Ti₂AlN, at Al vacancies", "Light impurities in Ti₂AlN, at N vacancies", "Light impurities in Ti₂AlN, at Ti vacancies", "Light impurities in Ti₂AlN, between the sites"], "method": "Plane-wave PAW DFT in VASP 6.6.1, in a neutral periodic cell of the ideal crystal, of fixed size, with no spin–orbit coupling. The supercells have no spin, though PBEsol tested the guest's main structures for a moment. The learned potentials PET-OMat-S 1.0 and PET-MAD-S 1.6 proposed structures and shaped the optimiser's steps, and give none of the values. r²SCAN relaxed them with quicker settings: a coarse 2×2×2 k-mesh, a smearing of 0.2 eV, a cutoff of 400 eV, and softer PAW datasets, some with fewer semicore shells. Those also gave the guest's force constants, by central differences with the host held still. Its final energies are single points at 500 eV, with the recommended or harder datasets, on a 5×5×4 mesh in the coarse mesh's density (Harris's energy), extrapolated from a smearing of 0.1 eV to none. For those each structure was given any symmetry that it had within 0.1 Å, and stretched to those datasets' lattice, which was relaxed at 800 eV. r²SCAN+rVV10, PBEsol and RPBE gave single points at those structures on the coarse mesh, stretched to each one's own lattice (for r²SCAN+rVV10 only to first order, by the pressure), and take r²SCAN's correction for the mesh and its force constants. Each relaxed its own gases and elements.", "search": "Each potential relaxed the guest from starts all over the crystal and within 2.8 Å of each vacancy, and shook the lowest forms. Forms with a neighbour of another element in the vacancy, and the guest at that neighbour's site, were also sought. r²SCAN screened the unlike low ones by single points, and relaxed the likeliest. A lower form can be missed, and the guest meets no other defect or guest. Twenty random cases were searched again, harder and from another seed but with the same potentials. They gave no lower interstitial, and one trap that was 0.04 eV lower. ", "definitions": "A solution energy is that of putting one guest atom in the crystal, in the lowest form found, and is positive where that costs energy. It's static unless it has the zero-point energies, of the guest and the gas alone. At a vacancy the guest may take the empty site or lie beside it, and the removed atom joins its own pure element (face-centred cubic Al; N₂ gas; hexagonal close-packed Ti), so those energies are lower in a crystal that is poor in that element, and the sites are not for one equilibrium. A binding energy is that gained when an interstitial guest meets a vacancy that is already there. A solubility is the guests per host atom in equilibrium with 1 bar of each named gas, for an ideal gas and guests that don't meet. Above about −2 it only says how far the guest's activity must fall for the solution to be dilute, and any compound that the guest forms with the host would cap it. Values at a temperature count the guest's own harmonic vibrations and its equivalent places, but not the host's vibrations, expansion, melting or changes of phase, which can be worth a decade or two. A relaxation volume is the defect's swelling of the crystal at a fixed shape: the rise in the cell's pressure times its volume, over the bulk modulus for an even scaling of the perfect crystal. A free crystal's can differ much where the crystal is anisotropic or its atoms shift under pressure, and a small one even in sign. The strain energy is roughly what the even swelling would release, and hasn't been taken off.", "known_errors": "We found no sound measurement for this sort of guest and host, so these values are unchecked. In tests, a still finer mesh moved solution and binding energies by up to 0.07 eV (6%) in eight cases, harder datasets at 600 eV by up to 0.04 eV (1%) in six, and a self-consistent density moved five solution energies by up to 0.03 eV (1%). Seventeen metals' vacancies were within 3% of a second program's. The fine mesh's own correction can be 0.6 eV (20 to 60%), so the other methods, which borrow it, aren't wholly independent. The cell's size wasn't tested. Relaxation volumes come from the coarse mesh, and were up to 12% off for five interstitials, and probably about 20% for copper's vacancy, though one doubtful test gave 50%.", "host": {"name": "Ti₂AlN", "structure": "layered MAX phase", "space_group": "P6_3/mmc (194)", "r²SCAN lattice constants, Å": [2.98, 2.98, 13.623], "r²SCAN bulk modulus, under a uniform stretch with no relaxation, GPa": 186, "supercell": "128 sites, about 12 Å or more from their images", "formation energy, eV per atom": {"r²SCAN": -1.29, "r²SCAN+rVV10": -1.32, "PBEsol": -1.29, "RPBE": -1.06}, "r²SCAN mean Bader charges, e": {"Ti": 1.35, "Al": -0.84, "N": -1.85}}, "forms": {"as an interstitial": {"solution energy, eV": {"from F₂ gas": {"static": {"r²SCAN": -2.68, "r²SCAN+rVV10": -2.77, "PBEsol": -2.42, "RPBE": -2.03}, "with zero-point energies": {"r²SCAN": -2.66, "r²SCAN+rVV10": -2.75, "PBEsol": -2.4, "RPBE": -2.02}}, "from HF, leaving H₂": {"static": {"r²SCAN": 0.15, "r²SCAN+rVV10": 0.05, "PBEsol": 0.38, "RPBE": 0.66}, "with zero-point energies": {"r²SCAN": 0.08, "r²SCAN+rVV10": -0.01, "PBEsol": 0.31, "RPBE": 0.6}}}, "agreement": "r²SCAN, r²SCAN+rVV10, PBEsol and RPBE put the static solution energy from F₂ gas from -2.77 to -2.03 eV, a spread of 28% of r²SCAN's value.", "log₁₀ of the solubility in this form": {"under F₂": {"100 °C": {"r²SCAN": 31.3, "r²SCAN+rVV10": 32.5, "PBEsol": 27.8, "RPBE": 22.6}, "400 °C": {"r²SCAN": 15.3, "r²SCAN+rVV10": 16.0, "PBEsol": 13.4, "RPBE": 10.5}, "800 °C": {"r²SCAN": 8.0, "r²SCAN+rVV10": 8.4, "PBEsol": 6.8, "RPBE": 5.0}}, "under HF and H₂": {"100 °C": {"r²SCAN": -6.1, "r²SCAN+rVV10": -4.8, "PBEsol": -9.3, "RPBE": -13.2}, "400 °C": {"r²SCAN": -5.6, "r²SCAN+rVV10": -4.9, "PBEsol": -7.3, "RPBE": -9.5}, "800 °C": {"r²SCAN": -5.2, "r²SCAN+rVV10": -4.8, "PBEsol": -6.3, "RPBE": -7.7}}}, "r²SCAN's lowest form": {"form": "The guest lies 1.72 Å from the nearest site, which is one of Al.", "guest's nearest atoms' distances, Å": {"Al": [2.05, 2.05, 2.05], "Ti": [2.23, 2.23]}, "guest's Bader charge, e": -1.06, "guest's Bader volume, Å³": 10.4, "quanta of the guest's vibrations, meV": [28, 28, 37], "relaxation volume, Å³": 4.1, "strain energy of the fixed cell, eV": 0.01, "atoms around the guest (x y z from it, Å)": "Al 0.00 2.05 0.00; Al -1.78 -1.03 0.00; Al 1.78 -1.03 0.00; Ti 0.00 0.00 2.23; Ti 0.00 0.00 -2.23; Al -2.96 1.71 0.00; Al 0.00 -3.42 0.00; Al 2.96 1.71 0.00"}}, "at the Al vacancy": {"lone vacancy's formation energy, eV": {"r²SCAN": 3.31, "r²SCAN+rVV10": 3.41, "PBEsol": 3.18, "RPBE": 2.96}, "solution energy, with the making of the vacancy, eV": {"from F₂ gas": {"static": {"r²SCAN": -1.41, "r²SCAN+rVV10": -1.42, "PBEsol": -1.18, "RPBE": -1.0}, "with zero-point energies": {"r²SCAN": -1.37, "r²SCAN+rVV10": -1.38, "PBEsol": -1.15, "RPBE": -0.97}}, "from HF, leaving H₂": {"static": {"r²SCAN": 1.42, "r²SCAN+rVV10": 1.4, "PBEsol": 1.62, "RPBE": 1.69}, "with zero-point energies": {"r²SCAN": 1.37, "r²SCAN+rVV10": 1.35, "PBEsol": 1.57, "RPBE": 1.65}}}, "binding energy, eV": {"static": {"r²SCAN": 2.05, "r²SCAN+rVV10": 2.06, "PBEsol": 1.94, "RPBE": 1.93}, "with zero-point energies": {"r²SCAN": 2.03, "r²SCAN+rVV10": 2.04, "PBEsol": 1.92, "RPBE": 1.91}}, "agreement": "r²SCAN, r²SCAN+rVV10, PBEsol and RPBE put the static binding energy from 1.93 to 2.06 eV, a spread of 6% of r²SCAN's value.", "log₁₀ of the vacancies per host atom that would trap half of the guests": {"100 °C": {"r²SCAN": -28.0, "r²SCAN+rVV10": -28.2, "PBEsol": -26.7, "RPBE": -26.5}, "400 °C": {"r²SCAN": -15.8, "r²SCAN+rVV10": -15.9, "PBEsol": -15.0, "RPBE": -14.9}, "800 °C": {"r²SCAN": -10.1, "r²SCAN+rVV10": -10.1, "PBEsol": -9.6, "RPBE": -9.5}}, "in r²SCAN": {"form": "The guest lies 1.14 Å from the nearest site, which is one of Al. Site with no atom of its own within 0.7 Å: Al (1.1 Å from the guest).", "guest's nearest atoms' distances, Å": {"Ti": [2.06, 2.06, 2.06]}, "guest's Bader charge, e": -0.83, "guest's Bader volume, Å³": 11.1, "quanta of the guest's vibrations, meV": [42, 42, 46], "relaxation volume, Å³": 2.2, "strain energy of the fixed cell, eV": 0.0, "atoms around the guest (x y z from it, Å)": "Ti -1.51 -0.87 1.10; Ti 0.00 1.75 1.10; Ti 1.51 -0.87 1.10; N 1.49 0.86 2.25; N 0.00 -1.72 2.25; N -1.49 0.86 2.25; Al -1.51 -2.60 -1.15; Al 1.50 2.61 -1.15; Al -3.01 -0.01 -1.15; Al -1.50 2.61 -1.15; Al 3.01 -0.01 -1.15; Al 1.51 -2.60 -1.15; Ti 0.00 0.00 3.43"}}, "at the N vacancy": {"lone vacancy's formation energy, eV": {"r²SCAN": 5.0, "r²SCAN+rVV10": 5.17, "PBEsol": 5.06, "RPBE": 4.12}, "solution energy, with the making of the vacancy, eV": {"from F₂ gas": {"static": {"r²SCAN": 1.19, "r²SCAN+rVV10": 1.25, "PBEsol": 1.61, "RPBE": 1.21}, "with zero-point energies": {"r²SCAN": 1.22, "r²SCAN+rVV10": 1.28, "PBEsol": 1.64, "RPBE": 1.24}}, "from HF, leaving H₂": {"static": {"r²SCAN": 4.02, "r²SCAN+rVV10": 4.07, "PBEsol": 4.41, "RPBE": 3.91}, "with zero-point energies": {"r²SCAN": 3.96, "r²SCAN+rVV10": 4.02, "PBEsol": 4.35, "RPBE": 3.86}}}, "binding energy, eV": {"static": {"r²SCAN": 1.13, "r²SCAN+rVV10": 1.15, "PBEsol": 1.03, "RPBE": 0.87}, "with zero-point energies": {"r²SCAN": 1.11, "r²SCAN+rVV10": 1.14, "PBEsol": 1.02, "RPBE": 0.86}}, "agreement": "r²SCAN, r²SCAN+rVV10, PBEsol and RPBE put the static binding energy from 0.87 to 1.15 eV, a spread of 25% of r²SCAN's value.", "log₁₀ of the vacancies per host atom that would trap half of the guests": {"100 °C": {"r²SCAN": -15.4, "r²SCAN+rVV10": -15.8, "PBEsol": -14.2, "RPBE": -12.0}, "400 °C": {"r²SCAN": -8.7, "r²SCAN+rVV10": -8.9, "PBEsol": -8.0, "RPBE": -6.8}, "800 °C": {"r²SCAN": -5.6, "r²SCAN+rVV10": -5.7, "PBEsol": -5.1, "RPBE": -4.4}}, "in r²SCAN": {"form": "The guest is on a site of N, 0.0 Å from its centre.", "guest's nearest atoms' distances, Å": {"Ti": [2.21, 2.21, 2.21, 2.21, 2.21, 2.21]}, "guest's Bader charge, e": -0.89, "guest's Bader volume, Å³": 9.2, "quanta of the guest's vibrations, meV": [39, 39, 40], "relaxation volume, Å³": 1.0, "strain energy of the fixed cell, eV": 0.0, "atoms around the guest (x y z from it, Å)": "Ti -1.57 0.91 -1.26; Ti 0.00 -1.81 -1.26; Ti 1.57 0.91 -1.26; Ti -1.57 -0.91 1.26; Ti 0.00 1.81 1.26; Ti 1.57 -0.91 1.26; N -1.48 -2.56 0.00; N 1.48 2.56 0.00; N -2.96 0.00 0.00; N -1.48 2.56 0.00; N 2.96 0.00 0.00; N 1.48 -2.56 0.00"}}, "at the Ti vacancy": {"lone vacancy's formation energy, eV": {"r²SCAN": 3.65, "r²SCAN+rVV10": 3.79, "PBEsol": 3.81, "RPBE": 3.25}, "solution energy, with the making of the vacancy, eV": {"from F₂ gas": {"static": {"r²SCAN": -0.02, "r²SCAN+rVV10": 0.03, "PBEsol": 0.47, "RPBE": 0.28}, "with zero-point energies": {"r²SCAN": 0.02, "r²SCAN+rVV10": 0.07, "PBEsol": 0.5, "RPBE": 0.32}}, "from HF, leaving H₂": {"static": {"r²SCAN": 2.8, "r²SCAN+rVV10": 2.85, "PBEsol": 3.27, "RPBE": 2.98}, "with zero-point energies": {"r²SCAN": 2.76, "r²SCAN+rVV10": 2.8, "PBEsol": 3.22, "RPBE": 2.94}}}, "binding energy, eV": {"static": {"r²SCAN": 1.0, "r²SCAN+rVV10": 1.0, "PBEsol": 0.92, "RPBE": 0.94}, "with zero-point energies": {"r²SCAN": 0.98, "r²SCAN+rVV10": 0.97, "PBEsol": 0.9, "RPBE": 0.91}}, "agreement": "r²SCAN, r²SCAN+rVV10, PBEsol and RPBE put the static binding energy from 0.92 to 1.00 eV, a spread of 8% of r²SCAN's value.", "log₁₀ of the vacancies per host atom that would trap half of the guests": {"100 °C": {"r²SCAN": -14.0, "r²SCAN+rVV10": -14.0, "PBEsol": -13.0, "RPBE": -13.2}, "400 °C": {"r²SCAN": -8.0, "r²SCAN+rVV10": -8.0, "PBEsol": -7.5, "RPBE": -7.6}, "800 °C": {"r²SCAN": -5.3, "r²SCAN+rVV10": -5.2, "PBEsol": -4.9, "RPBE": -5.0}}, "in r²SCAN": {"form": "The guest lies 1.49 Å from the nearest site, which is one of Al. Site with no atom of its own within 0.7 Å: Ti (1.6 Å from the guest).", "guest's nearest atoms' distances, Å": {"Al": [1.74], "Ti": [2.11, 2.11]}, "guest's Bader charge, e": -0.93, "guest's Bader volume, Å³": 10.9, "quanta of the guest's vibrations, meV": [35, 39, 67], "relaxation volume, Å³": 4.1, "strain energy of the fixed cell, eV": 0.01, "atoms around the guest (x y z from it, Å)": "Al 0.31 0.18 -1.71; Ti 0.27 1.91 0.85; Ti 1.79 -0.72 0.85; N 0.37 -1.60 2.02; N -1.20 1.12 2.02; N 1.76 1.02 1.97; Al -1.24 -2.45 -1.47; Al -2.74 0.15 -1.47; Ti 0.26 0.15 3.11; Al -1.21 2.77 -1.45; Al 1.79 -2.43 -1.45; Ti -2.67 1.89 0.82; Ti 0.30 -3.26 0.82"}}}, "run_times": ["a perfect crystal, relaxed in r²SCAN in VASP, 4 runs (1 to 8 atoms): 50 to 645 s each on 32 vCPUs (AMD EPYC).", "a perfect crystal, relaxed in PBEsol in VASP, 3 runs (1 to 8 atoms): 27 to 368 s each on 32 vCPUs (AMD EPYC, Intel Xeon).", "a perfect crystal, relaxed in RPBE in VASP, 3 runs (1 to 8 atoms): 27 to 439 s each on 32 vCPUs (AMD EPYC).", "a perfect crystal, relaxed in r²SCAN+rVV10 in VASP, 3 runs (1 to 8 atoms): 52 to 522 s each on 32 vCPUs (AMD EPYC).", "a reference gas, relaxed in r²SCAN in VASP, with its vibrations, 4 runs (2 atoms): 197 to 355 s each on 16 vCPUs (AMD EPYC, Intel Xeon).", "a reference gas, relaxed in PBEsol in VASP, with its vibrations, 4 runs (2 atoms): 131 to 195 s each on 16 vCPUs (AMD EPYC, Intel Xeon).", "a reference gas, relaxed in RPBE in VASP, with its vibrations, 4 runs (2 atoms): 90 to 185 s each on 16 vCPUs (AMD EPYC).", "a reference gas, relaxed in r²SCAN+rVV10 in VASP, with its vibrations, 4 runs (2 atoms): 550 to 1,448 s each on 16 vCPUs (AMD EPYC).", "single points in r²SCAN and r²SCAN+rVV10 in VASP, with Bader charges by critic2, and r²SCAN's levels on the fine mesh, 13 runs (127 to 129 atoms): 1,913 to 11,515 s each on 32 vCPUs (AMD EPYC, Intel Xeon).", "a PBEsol single point in VASP, on the coarse mesh, 13 runs (127 to 129 atoms): 779 to 1,170 s each on 16 vCPUs (AMD EPYC, Intel Xeon).", "a RPBE single point in VASP, on the coarse mesh, 13 runs (127 to 129 atoms): 889 to 2,186 s each on 16 vCPUs (AMD EPYC, Intel Xeon).", "a search for forms and paths with the learned potential PET-OMat-S 1.0, which only proposes structures (129 atoms): 1,446 s on 8 vCPUs (AMD EPYC).", "a search for forms and paths with the learned potential PET-MAD-S 1.6, which only proposes structures (129 atoms): 1,620 s on 8 vCPUs (AMD EPYC).", "the choice of the next runs, with any further paths from the learned potential PET-OMat-S 1.0, 7 runs: 2 to 5 s each on 4 vCPUs (AMD EPYC, Intel Xeon).", "a r²SCAN single point in VASP, to screen a proposed structure, 37 runs (127 to 129 atoms): 590 to 1,656 s each on 16 vCPUs (AMD EPYC, Intel Xeon).", "a r²SCAN relaxation in VASP, with the guest's force constants, 5 runs (128 to 129 atoms): 1,615 to 3,486 s each on 32 vCPUs (AMD EPYC, Intel Xeon).", "a r²SCAN search for a saddle in VASP, with the guest's force constants and a descent to its ends, 6 runs (129 atoms): 4,833 to 10,347 s each on 32 vCPUs (AMD EPYC, Intel Xeon).", "PBEsol single points in VASP, with and without spin, 5 runs (128 to 129 atoms): 1,797 to 2,735 s each on 16 vCPUs (AMD EPYC, Intel Xeon).", "a search for single sites' forms with the learned potential PET-MAD-S 1.6, which only proposes structures, 3 runs (127 atoms): 307 to 633 s each on 4 vCPUs (AMD EPYC).", "a search for single sites' forms with the learned potential PET-OMat-S 1.0, which only proposes structures, 6 runs (127 atoms): 27 to 664 s each on 4 vCPUs (AMD EPYC).", "a r²SCAN relaxation in VASP, 3 runs (127 atoms): 1,277 to 1,571 s each on 32 vCPUs (AMD EPYC, Intel Xeon).", "a search for the guest's forms at a vacancy with the learned potential PET-OMat-S 1.0, which only proposes structures, 6 runs (128 atoms): 115 to 235 s each on 8 vCPUs (AMD EPYC, Intel Xeon).", "a search for the guest's forms at a vacancy with the learned potential PET-MAD-S 1.6, which only proposes structures, 3 runs (128 atoms): 193 to 260 s each on 8 vCPUs (AMD EPYC)."]}